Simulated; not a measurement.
{"formula": "Cs3BiSb2O6", "space_group": "P-3m1", "property": "orbital make-up of the electronic states", "method": {"name": "r²SCAN, with Löwdin's projections of the states", "program": "our DFT code", "known_error": "In our tests on 61 crystals, our DFT code and VASP agreed within 0.05 eV on a centre and 1 point on a share nine times in ten, but another choice of orbitals often changes a share by 10 to 60% of itself, and typically moves a centre by 0.1 eV, or by 0.3 for an early metal's d and 0.7 for a metal's p."}, "notes": ["Our DFT code projects the states on free atoms' orbitals, made orthogonal by Löwdin's method, and our own script averages over energy, so counts and shares are approximate.", "A shell's centre is the mean energy of the middle 80% of its filled states, over all its element's atoms, and its marks are the means around their 10% and 90% points. Its count includes its share of the bonds, so a formally empty shell has one too.", "What a shell has below the lowest energy that is counted, as in the 2s bands of N, O and F, is left out, so its count can be short.", "Energies are from the valence-band top, and states are counted down to −12 eV, or −17 for Cs 5p, Bi 6s and Sb 5s. A shell may have gaps between its marks, so its centre is a mean and needn't be a level. Weight in a distant band can pull a mark far out, and the centre too.", "The shares of the highest filled and the lowest empty state are means over any states that are degenerate with them. Those within 0.3 eV can differ, since a flatter band nearby can outweigh that state.", "The rest of the states lies in shells that aren't named, such as most elements' outer s, or in no orbital, as between the atoms. Most metals' empty p shells aren't projected on, so their neighbours' counts and shares take in part of that weight.", "The empty d shell of Cs isn't projected on, so the other atoms' shares take in part of that weight.", "These states are calculated without spin–orbit coupling, which would split Bi 6p, Cs 5p and Sb 5p.", "The remaining notes are on the crystal's structure and ground state.", "The gap in r²SCAN is typically 20 to 30% too narrow, by our tests.", "With spin–orbit coupling a gap in r²SCAN is usually too narrow, so it needn't be nearer the real one than the gap without."], "structure": {"cell": {"a": 6.339, "c": 7.925}, "sites": [["Cs", "1a", 0, 0, 0], ["Cs", "2d", "1/3", "2/3", 0.3316], ["Bi", "1b", 0, 0, 0.5], ["Sb", "2d", "1/3", "2/3", 0.7874], ["O", "6i", 0.1752, 0.8248, 0.6763]], "relaxed_in": "r²SCAN", "starting_structure": "a guess, made by putting other elements into another crystal's structure, and relaxing or resizing it with learned potentials"}, "values": {"filled_shells": {"Cs 5p": {"electrons_per_atom": 5.9, "centre_eV": -7.96, "lower_mark_eV": -8.5, "upper_mark_eV": -7.0}, "Bi 6s": {"electrons_per_atom": 1.8, "centre_eV": -8.86, "lower_mark_eV": -11.0, "upper_mark_eV": -1.5}, "Bi 6p": {"electrons_per_atom": 1.3, "centre_eV": -4.71, "lower_mark_eV": -8.2, "upper_mark_eV": -1.8}, "Sb 5s": {"electrons_per_atom": 1.3, "centre_eV": -6.91, "lower_mark_eV": -9.2, "upper_mark_eV": -1.3}, "Sb 5p": {"electrons_per_atom": 1.8, "centre_eV": -3.62, "lower_mark_eV": -6.3, "upper_mark_eV": -1.1}, "O 2p": {"electrons_per_atom": 5.1, "centre_eV": -2.69, "lower_mark_eV": -6.1, "upper_mark_eV": -1.5}}, "shares_within_0.3_eV_of_the_valence_band_top_percent": {"O 2p": 51, "Sb 5p": 24, "Bi 6s": 10, "Sb 5s": 7, "Bi 6p": 2, "the rest": 7}, "shares_within_0.3_eV_of_the_conduction_band_bottom_percent": {"Sb 5p": 46, "Bi 6p": 20, "O 2p": 5, "the rest": 29}, "shares_of_the_highest_filled_state_percent": {"O 2p": 53, "Sb 5p": 24, "Bi 6s": 10, "Sb 5s": 7, "the rest": 5}, "shares_of_the_lowest_empty_state_percent": {"Sb 5p": 48, "Bi 6p": 21, "O 2p": 3, "the rest": 28}}, "ground_state": {"method": "r²SCAN", "program": "our DFT code", "energy_above_hull_meV_per_atom": 11, "magnetic_order": "none"}, "notes_on_the_results": {"notes": ["The highest energy at which Cs 5p holds most of the states is −7.38 eV, with no empty range between that and the next filled states."]}, "run_times": {"this_property": ["Our DFT code, r²SCAN single point with density of states (12 atoms, 100 k-points, 700-point k-mesh for the density of states): 20 s on 16 vCPUs (Intel Xeon)."]}}